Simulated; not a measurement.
{"material": "F-43m GaP(100) on I4₁/amd TiO₂(112)", "family": "junctions of semiconductors and insulators", "design": {"substrate": "TiO2 I4_1/amd", "film": "GaP", "fit": 1}, "method": "One abrupt interface between two stoichiometric slabs in vacuum, at 0 K, with the film strained to the substrate. Indices are on the axes of each space group's standard setting. Each crystal was relaxed beforehand in r²SCAN+rVV10 in VASP. The learned potential PET-MAD ranked its faces and endings, and with D3 chose the arrangement, and but for magnetic metals and some other magnets set the film's thinning and inner displacements and each slab's far face, which DFT holds as they are. r²SCAN+rVV10 in our DFT code (PAW, 480 eV, dipole correction) relaxed up to 6 Å on each side of the interface, and the same atoms of each slab alone, for up to three pairs of endings. The values are those of the pair with the highest work of separation less the cost of its two cuts, which is the potential's less what the bare slabs gain in DFT. Band edges are those of the unstrained bulk crystals in HSE06, plus any spin–orbit shift from r²SCAN in VASP, lined up by the atoms' potentials in each slab's middle, and followed to the interface along any field there.", "check_against_measurements": {"summary": "The valence offsets were compared with published measurements on 103 pairs, whatever face was measured, and the conduction offsets on 40, many of them derived from measured gaps. They were 0.91 and 0.93 eV off (root mean square). Half of the valence offsets were within 0.38 eV, but 19 missed by over 1 eV, and the worst by 3.9 eV. Sorted afterwards, those with a face that is said to be made neutral by a partly filled plane, or with a warning of a field, did no better than predicting no change, and those with a gap of over 6 eV were about 1.2 eV off. The work and the dipole are unchecked. About a fifth of the library was added after this comparison: most of its magnets, ordered alloys and semimetals, every crystal of over 24 atoms, and those with Pr, Nd or a noble gas.", "properties": {"valence offset": {"bar": "missed, with a mean error in a change of 0.92 eV, against a bar of 0.35 and 1.76 for predicting no change", "least_change_taken_as_resolved": "0.95 eV"}, "conduction offset": {"bar": "missed, with a mean error in a change of 0.70 eV, against a bar of 0.35 and 1.42 for predicting no change", "least_change_taken_as_resolved": "0.95 eV"}}}, "known_limit": "Our DFT code often warns that a k-mesh, which is shifted off Γ, lacks the crystal's symmetry. For 107 bulk crystals with that warning, the HSE06 gaps were within 0.1 eV of VASP's. Its effect on the slabs is untested.", "warnings": ["Nothing tests how far the two crystals would react in time, or whether this interface could be grown. Other faces, endings or oxygen contents can give very different values."], "caution": "Some of these results are doubtful; see the notes after them.", "substrate": {"formula": "TiO2", "space_group": "I4_1/amd", "lattice_lengths_A": [3.785, 3.785, 9.516], "face": "(112)", "cells_in_the_ending": 1, "outer_planes_before_relaxing": "O₂, Ti₂ at 1.0 Å, O₂ at 1.9 Å, O₂ at 2.3 Å", "on_the_relaxed_bare_face": "each element's outermost atom lies at a depth of 0.0 Å for O and 1.0 Å for Ti", "hse06_gap_eV": 3.59, "r2scan_rvv10_gap_without_spin_orbit_coupling_eV": 2.48, "spin_orbit_coupling_included": false, "bare_ionisation_energy_eV": 8.77, "bare_electron_affinity_eV": 5.17}, "film": {"formula": "GaP", "space_group": "F-43m", "lattice_lengths_A": [5.434, 5.434, 5.434], "face": "(100)", "cells_in_the_ending": 2, "outer_planes_before_relaxing": "P, Ga₂ at 1.4 Å, P₂ at 2.7 Å", "on_the_relaxed_bare_face": "each element's outermost atom lies at a depth of 0.0 Å for P and 1.7 Å for Ga", "note": "The lattice lengths are the unstrained crystal's, and the bare levels the strained film's.", "hse06_gap_eV": 2.21, "r2scan_rvv10_gap_without_spin_orbit_coupling_eV": 1.79, "spin_orbit_coupling_included": true, "bare_ionisation_energy_eV": 6.71, "bare_electron_affinity_eV": 4.5}, "fit": "2 cells of GaP(100) on 1 of TiO₂(112), with [001] along [1-10], in 29.2 Å² and 76 atoms; the film is strained by +0.5% and −1.5% in the plane and +0.5% along its normal", "values": {"valence_offset_eV": 2.57, "conduction_offset_eV": 1.19, "work_of_separation_J_per_m2": 1.43, "shortest_distance_across_A": 1.94, "interface_dipole_eV": 0.52, "alignment": "staggered (type II), with the lower conduction edge in TiO₂ and the higher valence edge in GaP"}, "standard_errors": {}, "definitions": {"valence_offset_eV": "The film's valence edge less the substrate's.", "conduction_offset_eV": "The film's conduction edge less the substrate's.", "work_of_separation_J_per_m2": "The energy to part the interface into two relaxed slabs, with the film still strained.", "shortest_distance_across_A": "The shortest distance between an atom of the substrate and one of the film.", "interface_dipole_eV": "How far joining raises the film's levels against the substrate's, from where a common vacuum level puts them."}, "search": ["the learned potential PET-MAD, with D3's dispersion, relaxed 32 placings of 2 pairs of endings, and has a work of separation of 1.22 J/m² for this one", "TiO₂ ends, before relaxing and in one cell of its face, in O₂, Ti₂ at 1.0 Å, O₂ at 1.9 Å, O₂ at 2.3 Å", "GaP(100) is made neutral by a partly filled outer plane, and ends, before relaxing and in 2 cells of its face, in P, Ga₂ at 1.4 Å, P₂ at 2.7 Å"], "other_endings": ["in the same DFT with GaP ending in Ga, P₂ at 1.4 Å, Ga₂ at 2.7 Å, which ranks 0.43 J/m² behind: valence offset +3.34 eV, conduction offset +1.96 eV, dipole −0.16 eV and work of separation 0.64 J/m², with a bare ionisation energy of 5.27 eV for GaP and Ga–O nearest across (its joined cell's furthest atom, of Ga, moved 0.91 Å; less sure, for a field in a slab and charge in r²SCAN's own bands)"], "bonding": "shortest distance across 1.94 Å (Ga–O, the film's atom first); contacts within 1.17 times their covalent radii and 0.7 Å of both atoms' shortest: Ga–O 6.8 per nm² at 1.94–1.96 Å, P–Ti 6.8 per nm² at 2.54–3.07 Å", "structure": {"cell_A": [[5.353, 0.0, 0.0], [0.0, 5.459, 0.0], [0.0, 0.0, 51.2]], "symbols": "O O Ti Ti O O O O Ti Ti O O O O Ti Ti O O O O Ti Ti O O O O Ti Ti O O O O Ti Ti O O O O Ti Ti O O O O Ti Ti O O P Ga Ga P P Ga Ga P P Ga Ga P P Ga Ga P P Ga Ga P P Ga Ga P P Ga Ga P", "substrate_atoms": 48, "positions_from_the_learned_potential_A": [[4.09, 4.95, 6.63], [5.28, 2.22, 6.63], [4.23, 1.0, 7.62], [5.14, 3.73, 7.62], [0.07, 0.15, 8.61], [3.95, 2.88, 8.61], [1.33, 3.52, 8.88], [2.68, 0.79, 8.87], [1.42, 5.18, 9.9], [2.59, 2.45, 9.9], [2.69, 4.19, 10.87], [1.33, 1.46, 10.87], [3.99, 2.12, 11.25], [0.02, 4.85, 11.25], [4.01, 3.83, 12.21], [5.35, 1.1, 12.21], [5.35, 2.83, 13.19], [4.01, 0.1, 13.19], [1.34, 0.79, 13.57], [2.68, 3.52, 13.57], [1.34, 2.52, 14.55], [2.68, 5.25, 14.55], [2.68, 1.52, 15.52], [1.34, 4.25, 15.52], [4.01, 4.94, 15.91], [5.35, 2.21, 15.91], [4.01, 1.21, 16.88], [5.35, 3.94, 16.88], [5.35, 0.21, 17.85], [4.01, 2.94, 17.85], [1.34, 3.62, 18.24], [2.68, 0.9, 18.24], [1.34, 5.35, 19.21], [2.68, 2.62, 19.21], [2.68, 4.35, 20.19], [1.31, 1.63, 20.17], [4.03, 2.31, 20.57], [0.03, 5.01, 20.6], [4.01, 4.06, 21.53], [5.34, 1.31, 21.54], [5.23, 3.0, 22.62], [4.0, 0.29, 22.47], [1.45, 1.07, 22.81], [2.62, 3.76, 22.91], [1.33, 2.82, 23.84], [2.63, 0.09, 23.9], [2.13, 1.71, 25.06], [1.57, 4.32, 25.05], [1.78, 0.7, 44.57], [2.84, 1.7, 42.87], [0.8, 5.08, 42.88], [1.82, 3.39, 41.59], [4.49, 0.65, 41.57], [3.17, 4.73, 40.19], [0.46, 2.05, 40.2], [1.81, 0.66, 38.85], [4.49, 3.39, 38.82], [3.15, 2.02, 37.47], [0.48, 4.75, 37.47], [1.82, 3.39, 36.11], [4.49, 0.66, 36.11], [3.15, 4.75, 34.74], [0.48, 2.02, 34.74], [1.82, 0.66, 33.38], [4.49, 3.39, 33.38], [3.15, 2.02, 32.01], [0.48, 4.75, 32.01], [1.81, 3.38, 30.65], [4.5, 0.67, 30.66], [3.18, 4.73, 29.31], [0.45, 2.06, 29.26], [1.8, 0.62, 28.02], [4.48, 3.43, 27.85], [3.26, 1.78, 26.65], [0.44, 4.9, 26.51], [4.65, 0.84, 25.18]], "relaxed_positions_A": [[4.09, 4.95, 6.63], [5.28, 2.22, 6.63], [4.23, 1.0, 7.62], [5.14, 3.73, 7.62], [0.07, 0.15, 8.61], [3.95, 2.88, 8.61], [1.33, 3.52, 8.88], [2.68, 0.79, 8.87], [1.42, 5.18, 9.9], [2.59, 2.45, 9.9], [2.69, 4.19, 10.87], [1.33, 1.46, 10.87], [3.99, 2.12, 11.25], [0.02, 4.85, 11.25], [4.01, 3.83, 12.21], [5.35, 1.1, 12.21], [5.35, 2.83, 13.19], [4.01, 0.1, 13.19], [1.34, 0.79, 13.57], [2.68, 3.52, 13.57], [1.34, 2.52, 14.55], [2.68, 5.25, 14.55], [2.68, 1.52, 15.52], [1.34, 4.25, 15.52], [4.01, 4.94, 15.91], [5.35, 2.21, 15.91], [4.01, 1.21, 16.88], [5.35, 3.94, 16.88], [5.35, 0.21, 17.85], [4.01, 2.94, 17.85], [1.34, 3.62, 18.24], [2.68, 0.9, 18.24], [1.34, 5.35, 19.21], [2.68, 2.62, 19.21], [2.68, 4.35, 20.19], [1.32, 1.63, 20.17], [4.02, 2.31, 20.57], [0.02, 5.03, 20.59], [4.01, 4.06, 21.54], [5.35, 1.32, 21.53], [5.25, 3.01, 22.6], [4.01, 0.29, 22.48], [1.43, 1.06, 22.83], [2.64, 3.76, 22.92], [1.34, 2.8, 23.86], [2.65, 0.08, 23.9], [2.13, 1.69, 25.07], [1.57, 4.31, 25.05], [1.78, 0.73, 44.59], [2.83, 1.73, 42.89], [0.8, 5.11, 42.9], [1.81, 3.42, 41.61], [4.49, 0.68, 41.59], [3.17, 4.76, 40.21], [0.46, 2.08, 40.22], [1.81, 0.69, 38.87], [4.49, 3.42, 38.84], [3.15, 2.05, 37.5], [0.47, 4.78, 37.5], [1.81, 3.42, 36.13], [4.49, 0.69, 36.13], [3.15, 4.78, 34.77], [0.47, 2.05, 34.77], [1.81, 0.69, 33.4], [4.49, 3.42, 33.4], [3.15, 2.05, 32.03], [0.47, 4.78, 32.03], [1.81, 3.41, 30.67], [4.49, 0.7, 30.68], [3.18, 4.76, 29.33], [0.44, 2.09, 29.28], [1.79, 0.64, 28.02], [4.48, 3.46, 27.85], [3.26, 1.81, 26.67], [0.45, 4.93, 26.5], [4.67, 0.91, 25.18]], "largest_force_eV_per_A": 0.008}, "notes_on_the_results": {"warnings": ["The slab of GaP carries a field, by which its levels are put 0.16 eV higher at the interface than in its middle. The values are less sure for that.", "Alone, the slab of GaP has states deep in its gap, as a face that isn't fully reconstructed does. Its bare levels, the dipole and the work may therefore be far from a real surface's, and so may the line-up where the crystals hardly bond."]}, "run_times": ["structure search with the learned potential PET-MAD and D3 (76 atoms): 181 s on 16 vCPUs (Intel Xeon).", "r²SCAN+rVV10 potentials and edges of a bulk crystal in our DFT code, 2 runs (2 to 6 atoms): 3 to 7 s each on 16 vCPUs (AMD EPYC, Intel Xeon).", "HSE06 band edges of a bulk crystal in our DFT code, 2 runs (2 to 6 atoms): 8 s each on 16 vCPUs (AMD EPYC, Intel Xeon).", "r²SCAN+rVV10 relaxation of a slab in our DFT code, 5 runs (28 to 76 atoms): 34 to 206 s each on 16 vCPUs (AMD EPYC, Intel Xeon).", "r²SCAN+rVV10 single point of a slab in our DFT code, 5 runs (28 to 76 atoms): 13 to 82 s each on 16 vCPUs (AMD EPYC, Intel Xeon)."]}